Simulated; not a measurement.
{"title": "Diffusion of Re through ZrN, as an interstitial", "series": ["Guests in ZrN, between the sites", "Re in conducting nitrides, between the sites"], "method": "Plane-wave PAW DFT in our DFT code, in a neutral periodic cell of the ideal crystal, of fixed size, at 0 K, with no zero-point energy or spin–orbit coupling. The learned potential PET-OMat-S 1.0 proposed starting structures, and gives none of the values. r²SCAN relaxed them with quicker settings: a 2×2×2 k-mesh, a smearing of 0.2 eV, coarser grids, larger cores for a host's late metals, and plane waves that fade out around 390 eV. r²SCAN's energies are single points at those structures, on a 6×6×6 mesh (interpolated from a coarser one) with that cutoff at 510 eV and a search for lower electronic and magnetic states, and are extrapolated from a smearing of 0.1 eV to none. PBEsol, RPBE and optB86b-vdW gave single points on the coarse mesh, with spin only where r²SCAN has moments and with those structures stretched to each one's own lattice, and take r²SCAN's correction for the mesh.", "search": "The potential found 6 forms and tried 29 paths between them. r²SCAN then made 9 relaxations, screened the saddles that could matter by single points, and made 2 climbing-image elastic bands, from bent starts. No saddle's vibrations were calculated. The search lets the guest push out a host atom that stays near, but adds no other defect to the ideal crystal. This is diffusion through the perfect lattice, while in a real film grain boundaries are often much faster.", "definitions": "The migration barrier is the highest saddle of the lowest path found on which the guest can travel without end, over the defect's lowest form. The highest saddle over the guest's own element is the solution energy plus the barrier. The guest comes from hexagonal close-packed Re. A relaxation volume is by how much the defect would swell a free crystal, and directions are on the conventional cell's three axes.", "known_errors": "Interstitials' barriers in compounds haven't been checked against measurements. In tests, a final mesh 1.6 times as dense moved 9 barriers by 0.01 eV on average (0.4% of their size, and 0.03 eV at most), and 21 vacancies' formation energies by 0.03 eV on average (1.4% of their size, and 0.13 eV at most). Cells of twice the size moved 14 barriers by 0.09 eV on average (3.0% of their size, and 0.39 eV at most), and 12 vacancies' formation energies by 0.07 eV on average (2.3% of their size, and 0.29 eV at most). VASP in our DFT code's place moved 7 barriers by 0.01 eV on average (0.3% of their size, and 0.02 eV at most), and 4 vacancies' formation energies by 0.01 eV on average (0.3% of their size, and 0.02 eV at most). The search can miss a lower path or form. Of 53 routes that a test searched again, twice as hard and with other potentials, 4 ended with a saddle or a resting form over 0.1 eV lower, and 2 with one that much higher, by up to 23% of the barrier. ", "host": {"name": "ZrN", "structure": "rock salt", "space_group": "Fm-3m (225)", "r²SCAN lattice constants, Å": [4.586, 4.586, 4.586], "r²SCAN bulk modulus, GPa": 262, "supercell": "128 sites, at least 12.97 Å from their images", "formation energy, eV per atom": {"r²SCAN": -1.94, "PBEsol": -1.94, "RPBE": -1.54, "optB86b-vdW": -1.95}, "r²SCAN mean Bader charges, e": {"Zr": 1.98, "N": -1.98}, "r²SCAN chemical potentials, in eV from the pure elements'": {"Zr-rich (where N vacancies cost nothing)": {"Zr": -0.4, "N": -3.48}, "N-rich (where Zr vacancies cost nothing)": {"Zr": -2.62, "N": -1.26}}}, "values": {"migration barrier, eV": {"r²SCAN": 1.18, "PBEsol": 1.35, "RPBE": 1.15, "optB86b-vdW": 1.23}, "solution energy, eV": {"r²SCAN": 10.05, "PBEsol": 10.22, "RPBE": 9.68, "optB86b-vdW": 10.07}, "highest saddle over the guest's own element, eV": {"r²SCAN": 11.23, "PBEsol": 11.57, "RPBE": 10.83, "optB86b-vdW": 11.29}, "directions": "That barrier is for travel in all three dimensions.", "agreement": "r²SCAN, PBEsol, RPBE and optB86b-vdW put the migration barrier from 1.15 to 1.35 eV, a spread of 17% of r²SCAN's value."}, "rates": {"about": "Each is log₁₀ of a rate in s⁻¹, as ν exp(−E/kT) with that functional's energy. ν is 4.1 THz, the frequency in a sine-shaped well of the limiting hop's r²SCAN height, length and mass. That leaves out the entropy and the number of equivalent hops, which can add two or more decades, and an error of 0.1 eV is 0.75 decades at 400 °C.", "one interstitial's passages over the highest saddle": {"100 °C": {"r²SCAN": -3.4, "PBEsol": -5.6, "RPBE": -2.9, "optB86b-vdW": -3.9}, "400 °C": {"r²SCAN": 3.7, "PBEsol": 2.5, "RPBE": 4.0, "optB86b-vdW": 3.4}, "800 °C": {"r²SCAN": 7.1, "PBEsol": 6.3, "RPBE": 7.2, "optB86b-vdW": 6.9}}}, "the lowest form, in r²SCAN": {"form": "The guest lies off the sites, 1.17 Å from the nearest. Empty or shared site: Zr (1.2 Å from the guest). An atom of Zr (2.3 Å from the guest) lies off the sites, 2.09 Å from an atom of N.", "guest's nearest atoms' distances, Å": {"N": [2.02, 2.02, 2.02], "Zr": [2.27, 2.58, 2.58, 2.58]}, "guest's Bader charge, e": 0.09, "guest's Bader volume, Å³": 15.6, "guest's moment, μB": 0.0, "relaxation volume, Å³": 25.2, "atoms around the guest (x y z from it, Å)": "N -1.83 0.61 0.61; N 0.61 -1.83 0.61; N 0.61 0.61 -1.83; Zr 1.31 1.31 1.31; Zr -1.76 -1.76 0.70; Zr -1.76 0.70 -1.76; Zr 0.70 -1.76 -1.76; N -1.69 -1.69 -1.69; Zr -1.56 0.66 2.91; Zr 0.66 -1.56 2.91; Zr -1.56 2.91 0.66; Zr 0.66 2.91 -1.56; Zr 2.91 0.66 -1.56; Zr 2.91 -1.56 0.66; N 3.24 0.73 0.73; N 0.73 3.24 0.73; N 0.73 0.73 3.24"}, "the highest saddle, in r²SCAN": {"on a hop in which": "the guest moves 1.33 Å", "guest's nearest atoms' distances, Å": {"N": [2.04, 2.06], "Zr": [2.26, 2.26]}, "guest's Bader charge, e": -0.27, "guest's Bader volume, Å³": 15.6, "guest's moment, μB": 0.0, "relaxation volume, Å³": 27.5, "atoms around the guest (x y z from it, Å)": "N -1.44 -1.44 0.18; N 1.45 1.45 0.19; Zr -1.54 1.60 0.41; Zr 1.60 -1.54 0.41; Zr -1.18 -1.18 -2.08; Zr 1.21 1.21 -2.07; N -1.20 1.24 -2.07; N 1.24 -1.20 -2.07; Zr -1.08 -1.08 2.42; Zr 1.12 1.13 2.42; N 1.27 -1.22 2.63; N -1.22 1.28 2.63"}, "path": {"about": "Energies here are r²SCAN's with the quicker settings, over form A, which is the lowest with the final ones. These hops can be repeated without end, and each round advances the guest by 1.62 Å along [1 0 1] on average.", "forms": {"A": {"energy, eV": 0.0, "form": "The guest lies off the sites, 1.17 Å from the nearest. Empty or shared site: Zr (1.2 Å from the guest). An atom of Zr (2.3 Å from the guest) lies off the sites, 2.09 Å from an atom of N."}}, "hops": [{"from": "A", "to": "A", "in which": "the guest moves 1.33 Å", "top, eV": 1.13}, {"from": "A", "to": "A", "in which": "the guest moves 1.35 Å and an atom of Zr moves 1.27 Å", "top, eV": 0.6}]}, "run_times": ["r²SCAN relaxation of the perfect supercell, in our DFT code (128 atoms): 57 s on 16 vCPUs (AMD EPYC).", "r²SCAN single points at the full cutoff, on the fine mesh with a search for lower electronic states, and on the coarse mesh, in our DFT code (128 atoms): 1,172 s on 16 vCPUs (Intel Xeon).", "single points in PBEsol, RPBE, optB86b-vdW, in our DFT code (128 atoms): 121 s on 8 vCPUs (AMD EPYC).", "relaxations of a reference crystal or molecule in each functional, in our DFT code, 8 runs (2 atoms): 6 to 15 s each on 8 vCPUs (AMD EPYC).", "a search for forms and paths with the learned potential PET-OMat-S 1.0, which only proposes structures (129 atoms): 690 s on 8 vCPUs (AMD EPYC).", "a stretch of the search for the lowest path, which is many r²SCAN relaxations and elastic bands, in our DFT code (129 atoms): 101 s on one H100.", "r²SCAN single points at the full cutoff, on the fine mesh with a search for lower electronic states, and on the coarse mesh, in our DFT code, 2 runs (129 atoms): 38 to 56 s each on one H100.", "single points in PBEsol, RPBE, optB86b-vdW, in our DFT code (129 atoms): 19 s on one H100."]}